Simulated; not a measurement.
{"series": "On oxides, CF₄ hands one F to a metal atom, while the rest of it bonds to an O atom", "what_changes": "the surface", "about": "These values are gathered from the members' own records, and the series may have further members that aren't given here. A pair of members is compared in the methods that have both. The methods disagree on it if two put it in opposite orders, each by more than any stated margin, and it's otherwise too close to tell if one is within that margin. Signs are counted likewise. A percentage is null where the mean size is within the margin. Agreement between methods doesn't show that they're right.", "quantities": [{"quantity": "the barrier from the lowest earlier minimum on the surface to the saddle, in eV", "methods_and_checks": ["A model of a step in thermal atomic layer etching. Materials and reagents are varied systematically, so this pair needn't be a known or workable etch. A star marks what is bound to the surface. Each gas is the one written molecule, though some would condense or form dimers, as those of Al and Ga do strongly. Plane-wave PAW DFT on slabs in the DFT code, with no zero-point terms. A learned potential proposed the structures, r²SCAN+rVV10 converged them, and any other method is a single point on those. This sort of step hasn't been checked against measurements on surfaces. RPBE has no dispersion term, so can put a state that dispersion binds, as it does a large adsorbed molecule, far too high. The methods' agreement is therefore also counted without it. A search with twice the effort and another seed led DFT to a highest saddle or a product over 0.1 eV lower in 8 of 28 repeated cases (by up to 1.19 eV), and to another sort of outcome in 3. On bare oxides alone, it found a lower one in 4 of 7. Products in which the halogen has also taken the site of one of the surface's O weren't sought, so the series leave out the few that turned up. "], "members": [{"member": "amorphous SiO₂ with 1.4 free OH per nm²", "note": "O* + CF₄ → O–CF₃* + F*. C goes to a terminal O of the same Si atom. DFT also followed a path whose top lies 0.73 eV lower. The reacting Si is in a strained three-membered ring, so it's probably more reactive than most of a silica surface. It's on the prepared surface, which can rebuild to a lower form. Its own record lists a doubt.", "r²SCAN+rVV10": 3.1, "HSE06-D3(BJ)": 3.39, "rev-vdW-DF2": 2.93, "RPBE": 3.02, "ωB97M-V": 3.37}, {"member": "bare MgO(100)", "note": "O* + CF₄ → O–CF₃* + F*. C goes to a bridging O of the same Mg atom.", "r²SCAN+rVV10": 2.26, "HSE06-D3(BJ)": 2.61, "rev-vdW-DF2": 2.16, "RPBE": 2.58, "ωB97M-V": 2.56}, {"member": "bare amorphous Al₂O₃", "note": "O* + CF₄ → O–CF₃* + F*. C goes to a bridging O of the same Al atom. Its own record lists a doubt.", "r²SCAN+rVV10": 1.47, "HSE06-D3(BJ)": 1.78, "rev-vdW-DF2": 1.33, "RPBE": 1.48, "ωB97M-V": 1.8}, {"member": "bare amorphous HfO₂", "note": "O* + CF₄ → O–CF₃* + F*. C goes to a bridging O of the same Hf atom. Its own record lists a doubt.", "r²SCAN+rVV10": 1.66, "HSE06-D3(BJ)": 1.92, "rev-vdW-DF2": 1.51, "RPBE": 1.63, "ωB97M-V": 1.87}, {"member": "bare anatase TiO₂(101)", "note": "O* + CF₄ → O–CF₃* + F*. C goes to a bridging O of the same Ti atom.", "r²SCAN+rVV10": 2.38, "HSE06-D3(BJ)": 2.66, "rev-vdW-DF2": 2.25, "RPBE": 2.52, "ωB97M-V": 2.64}, {"member": "bare bixbyite In₂O₃(111)", "note": "No reliable value was found."}, {"member": "bare bixbyite Y₂O₃(111)", "note": "O* + CF₄ → O–CF₃* + F*. C goes to a bridging O of the same Y atom. The ligand lands beside the reacting atom. No path was found."}, {"member": "bare monoclinic HfO₂(-111)", "note": "O* + CF₄ → O–CF₃* + F*. C goes to a bridging O of the same Hf atom.", "r²SCAN+rVV10": 2.0, "HSE06-D3(BJ)": 2.26, "rev-vdW-DF2": 1.84, "RPBE": 1.98, "ωB97M-V": 2.27}, {"member": "bare monoclinic ZrO₂(-111)", "note": "O* + CF₄ → O–CF₃* + F*. C goes to a bridging O of the same Zr atom.", "r²SCAN+rVV10": 2.1, "HSE06-D3(BJ)": 2.34, "rev-vdW-DF2": 1.92, "RPBE": 2.07, "ωB97M-V": 2.35}, {"member": "bare rutile SnO₂(110)", "note": "O* + CF₄ → O–CF₃* + F*. C goes to a bridging O that isn't bonded to that Sn atom. Its own record lists a doubt.", "r²SCAN+rVV10": 1.83, "HSE06-D3(BJ)": 2.09, "rev-vdW-DF2": 1.79, "RPBE": 1.92, "ωB97M-V": 1.98}, {"member": "bare wurtzite ZnO(10-10)", "note": "O* + CF₄ → O–CF₃* + F*. C goes to a bridging O of the same Zn atom.", "r²SCAN+rVV10": 2.16, "HSE06-D3(BJ)": 2.52, "rev-vdW-DF2": 2.03, "RPBE": 2.32, "ωB97M-V": 2.46}, {"member": "bare α-Al₂O₃(0001)", "note": "O* + CF₄ → O–CF₃* + F*. C goes to a bridging O of the same Al atom. Other bonds have also changed by the path's end. Its own record lists a doubt.", "r²SCAN+rVV10": 1.69, "HSE06-D3(BJ)": 1.89, "rev-vdW-DF2": 1.61, "RPBE": 1.73}, {"member": "bare α-MoO₃(010)", "note": "O* + CF₄ → O–CF₃* + F*. C goes to a terminal O of the same Mo atom. HSE06-D3(BJ) is less sure here. Its own record lists a doubt.", "r²SCAN+rVV10": 3.08, "HSE06-D3(BJ)": 3.57, "rev-vdW-DF2": 2.96, "RPBE": 3.35, "ωB97M-V": 3.51}], "agreement": {"margin": 0.03, "all methods but RPBE": {"on_each_member's_sign": {"agree": 11, "disagree": 0}, "on_each_pair's_order": {"agree": 53, "disagree": 0, "too_close_to_tell": 2}}, "all methods": {"on_each_member's_sign": {"agree": 11, "disagree": 0}, "on_each_pair's_order": {"agree": 52, "disagree": 1, "too_close_to_tell": 2}}, "HSE06-D3(BJ) against r²SCAN+rVV10": {"on_each_member's_sign": {"agree": 11, "disagree": 0}, "on_each_pair's_order": {"agree": 53, "disagree": 0, "too_close_to_tell": 2}, "mean_difference": 0.3, "mean_absolute_difference_as_percent_of_the_mean_size": 13.9, "mean_absolute_difference_in_changes_between_members_as_percent_of_their_mean_size": 13.8}, "rev-vdW-DF2 against r²SCAN+rVV10": {"on_each_member's_sign": {"agree": 11, "disagree": 0}, "on_each_pair's_order": {"agree": 53, "disagree": 0, "too_close_to_tell": 2}, "mean_difference": -0.127, "mean_absolute_difference_as_percent_of_the_mean_size": 5.9, "mean_absolute_difference_in_changes_between_members_as_percent_of_their_mean_size": 7.7}, "ωB97M-V against r²SCAN+rVV10": {"on_each_member's_sign": {"agree": 10, "disagree": 0}, "on_each_pair's_order": {"agree": 44, "disagree": 0, "too_close_to_tell": 1}, "mean_difference": 0.277, "mean_absolute_difference_as_percent_of_the_mean_size": 12.6, "mean_absolute_difference_in_changes_between_members_as_percent_of_their_mean_size": 13.2}, "RPBE against r²SCAN+rVV10": {"on_each_member's_sign": {"agree": 11, "disagree": 0}, "on_each_pair's_order": {"agree": 52, "disagree": 1, "too_close_to_tell": 2}, "mean_difference": 0.0791, "mean_absolute_difference_as_percent_of_the_mean_size": 5.0, "mean_absolute_difference_in_changes_between_members_as_percent_of_their_mean_size": 24.6}}}, {"quantity": "the largest rise on the whole way from the reactants to the products, any desorption included, in eV", "methods_and_checks": ["A model of a step in thermal atomic layer etching. Materials and reagents are varied systematically, so this pair needn't be a known or workable etch. A star marks what is bound to the surface. Each gas is the one written molecule, though some would condense or form dimers, as those of Al and Ga do strongly. Plane-wave PAW DFT on slabs in the DFT code, with no zero-point terms. A learned potential proposed the structures, r²SCAN+rVV10 converged them, and any other method is a single point on those. This sort of step hasn't been checked against measurements on surfaces. RPBE has no dispersion term, so can put a state that dispersion binds, as it does a large adsorbed molecule, far too high. The methods' agreement is therefore also counted without it. A search with twice the effort and another seed led DFT to a highest saddle or a product over 0.1 eV lower in 8 of 28 repeated cases (by up to 1.19 eV), and to another sort of outcome in 3. On bare oxides alone, it found a lower one in 4 of 7. Products in which the halogen has also taken the site of one of the surface's O weren't sought, so the series leave out the few that turned up. "], "members": [{"member": "amorphous SiO₂ with 1.4 free OH per nm²", "note": "O* + CF₄ → O–CF₃* + F*. C goes to a terminal O of the same Si atom. DFT also followed a path whose top lies 0.73 eV lower. The reacting Si is in a strained three-membered ring, so it's probably more reactive than most of a silica surface. It's on the prepared surface, which can rebuild to a lower form. Its own record lists a doubt.", "r²SCAN+rVV10": 3.1, "HSE06-D3(BJ)": 3.39, "rev-vdW-DF2": 2.93, "RPBE": 3.3, "ωB97M-V": 3.37}, {"member": "bare MgO(100)", "note": "O* + CF₄ → O–CF₃* + F*. C goes to a bridging O of the same Mg atom.", "r²SCAN+rVV10": 2.26, "HSE06-D3(BJ)": 2.61, "rev-vdW-DF2": 2.16, "RPBE": 2.75, "ωB97M-V": 2.56}, {"member": "bare amorphous Al₂O₃", "note": "O* + CF₄ → O–CF₃* + F*. C goes to a bridging O of the same Al atom. Its own record lists a doubt.", "r²SCAN+rVV10": 1.47, "HSE06-D3(BJ)": 1.78, "rev-vdW-DF2": 1.33, "RPBE": 1.58, "ωB97M-V": 1.8}, {"member": "bare amorphous HfO₂", "note": "O* + CF₄ → O–CF₃* + F*. C goes to a bridging O of the same Hf atom. Its own record lists a doubt.", "r²SCAN+rVV10": 1.66, "HSE06-D3(BJ)": 1.92, "rev-vdW-DF2": 1.51, "RPBE": 1.9, "ωB97M-V": 1.87}, {"member": "bare anatase TiO₂(101)", "note": "O* + CF₄ → O–CF₃* + F*. C goes to a bridging O of the same Ti atom.", "r²SCAN+rVV10": 2.38, "HSE06-D3(BJ)": 2.66, "rev-vdW-DF2": 2.25, "RPBE": 2.7, "ωB97M-V": 2.64}, {"member": "bare bixbyite In₂O₃(111)", "note": "No reliable value was found."}, {"member": "bare bixbyite Y₂O₃(111)", "note": "O* + CF₄ → O–CF₃* + F*. C goes to a bridging O of the same Y atom. The ligand lands beside the reacting atom. No path was found."}, {"member": "bare monoclinic HfO₂(-111)", "note": "O* + CF₄ → O–CF₃* + F*. C goes to a bridging O of the same Hf atom.", "r²SCAN+rVV10": 2.0, "HSE06-D3(BJ)": 2.26, "rev-vdW-DF2": 1.84, "RPBE": 2.26, "ωB97M-V": 2.27}, {"member": "bare monoclinic ZrO₂(-111)", "note": "O* + CF₄ → O–CF₃* + F*. C goes to a bridging O of the same Zr atom.", "r²SCAN+rVV10": 2.1, "HSE06-D3(BJ)": 2.34, "rev-vdW-DF2": 1.92, "RPBE": 2.33, "ωB97M-V": 2.35}, {"member": "bare rutile SnO₂(110)", "note": "O* + CF₄ → O–CF₃* + F*. C goes to a bridging O that isn't bonded to that Sn atom. Its own record lists a doubt.", "r²SCAN+rVV10": 1.83, "HSE06-D3(BJ)": 2.09, "rev-vdW-DF2": 1.79, "RPBE": 2.15, "ωB97M-V": 1.98}, {"member": "bare wurtzite ZnO(10-10)", "note": "O* + CF₄ → O–CF₃* + F*. C goes to a bridging O of the same Zn atom.", "r²SCAN+rVV10": 2.16, "HSE06-D3(BJ)": 2.52, "rev-vdW-DF2": 2.03, "RPBE": 2.5, "ωB97M-V": 2.46}, {"member": "bare α-Al₂O₃(0001)", "note": "O* + CF₄ → O–CF₃* + F*. C goes to a bridging O of the same Al atom. Other bonds have also changed by the path's end. Its own record lists a doubt.", "r²SCAN+rVV10": 1.69, "HSE06-D3(BJ)": 1.89, "rev-vdW-DF2": 1.61, "RPBE": 1.86}, {"member": "bare α-MoO₃(010)", "note": "O* + CF₄ → O–CF₃* + F*. C goes to a terminal O of the same Mo atom. HSE06-D3(BJ) is less sure here. Its own record lists a doubt.", "r²SCAN+rVV10": 3.08, "HSE06-D3(BJ)": 3.57, "rev-vdW-DF2": 2.96, "RPBE": 3.64, "ωB97M-V": 3.51}], "agreement": {"margin": 0.03, "all methods but RPBE": {"on_each_member's_sign": {"agree": 11, "disagree": 0}, "on_each_pair's_order": {"agree": 53, "disagree": 0, "too_close_to_tell": 2}}, "all methods": {"on_each_member's_sign": {"agree": 11, "disagree": 0}, "on_each_pair's_order": {"agree": 52, "disagree": 2, "too_close_to_tell": 1}}, "HSE06-D3(BJ) against r²SCAN+rVV10": {"on_each_member's_sign": {"agree": 11, "disagree": 0}, "on_each_pair's_order": {"agree": 53, "disagree": 0, "too_close_to_tell": 2}, "mean_difference": 0.3, "mean_absolute_difference_as_percent_of_the_mean_size": 13.9, "mean_absolute_difference_in_changes_between_members_as_percent_of_their_mean_size": 13.8}, "rev-vdW-DF2 against r²SCAN+rVV10": {"on_each_member's_sign": {"agree": 11, "disagree": 0}, "on_each_pair's_order": {"agree": 53, "disagree": 0, "too_close_to_tell": 2}, "mean_difference": -0.127, "mean_absolute_difference_as_percent_of_the_mean_size": 5.9, "mean_absolute_difference_in_changes_between_members_as_percent_of_their_mean_size": 7.7}, "ωB97M-V against r²SCAN+rVV10": {"on_each_member's_sign": {"agree": 10, "disagree": 0}, "on_each_pair's_order": {"agree": 44, "disagree": 0, "too_close_to_tell": 1}, "mean_difference": 0.277, "mean_absolute_difference_as_percent_of_the_mean_size": 12.6, "mean_absolute_difference_in_changes_between_members_as_percent_of_their_mean_size": 13.2}, "RPBE against r²SCAN+rVV10": {"on_each_member's_sign": {"agree": 11, "disagree": 0}, "on_each_pair's_order": {"agree": 52, "disagree": 1, "too_close_to_tell": 2}, "mean_difference": 0.295, "mean_absolute_difference_as_percent_of_the_mean_size": 13.7, "mean_absolute_difference_in_changes_between_members_as_percent_of_their_mean_size": 24.9}}}, {"quantity": "the saddle's energy from the gas, in eV", "methods_and_checks": ["A model of a step in thermal atomic layer etching. Materials and reagents are varied systematically, so this pair needn't be a known or workable etch. A star marks what is bound to the surface. Each gas is the one written molecule, though some would condense or form dimers, as those of Al and Ga do strongly. Plane-wave PAW DFT on slabs in the DFT code, with no zero-point terms. A learned potential proposed the structures, r²SCAN+rVV10 converged them, and any other method is a single point on those. This sort of step hasn't been checked against measurements on surfaces. RPBE has no dispersion term, so can put a state that dispersion binds, as it does a large adsorbed molecule, far too high. The methods' agreement is therefore also counted without it. A search with twice the effort and another seed led DFT to a highest saddle or a product over 0.1 eV lower in 8 of 28 repeated cases (by up to 1.19 eV), and to another sort of outcome in 3. On bare oxides alone, it found a lower one in 4 of 7. Products in which the halogen has also taken the site of one of the surface's O weren't sought, so the series leave out the few that turned up. "], "members": [{"member": "amorphous SiO₂ with 1.4 free OH per nm²", "note": "O* + CF₄ → O–CF₃* + F*. C goes to a terminal O of the same Si atom. DFT also followed a path whose top lies 0.73 eV lower. The reacting Si is in a strained three-membered ring, so it's probably more reactive than most of a silica surface. It's on the prepared surface, which can rebuild to a lower form. Its own record lists a doubt.", "r²SCAN+rVV10": 2.77, "HSE06-D3(BJ)": 3.19, "rev-vdW-DF2": 2.72, "RPBE": 3.3, "ωB97M-V": 3.06}, {"member": "bare MgO(100)", "note": "O* + CF₄ → O–CF₃* + F*. C goes to a bridging O of the same Mg atom.", "r²SCAN+rVV10": 1.98, "HSE06-D3(BJ)": 2.38, "rev-vdW-DF2": 2.0, "RPBE": 2.75, "ωB97M-V": 2.3}, {"member": "bare amorphous Al₂O₃", "note": "O* + CF₄ → O–CF₃* + F*. C goes to a bridging O of the same Al atom. Its own record lists a doubt.", "r²SCAN+rVV10": 1.15, "HSE06-D3(BJ)": 1.57, "rev-vdW-DF2": 1.12, "RPBE": 1.58, "ωB97M-V": 1.51}, {"member": "bare amorphous HfO₂", "note": "O* + CF₄ → O–CF₃* + F*. C goes to a bridging O of the same Hf atom. Its own record lists a doubt.", "r²SCAN+rVV10": 1.16, "HSE06-D3(BJ)": 1.58, "rev-vdW-DF2": 1.21, "RPBE": 1.9, "ωB97M-V": 1.39}, {"member": "bare anatase TiO₂(101)", "note": "O* + CF₄ → O–CF₃* + F*. C goes to a bridging O of the same Ti atom.", "r²SCAN+rVV10": 2.06, "HSE06-D3(BJ)": 2.43, "rev-vdW-DF2": 2.06, "RPBE": 2.7, "ωB97M-V": 2.34}, {"member": "bare bixbyite In₂O₃(111)", "note": "No reliable value was found."}, {"member": "bare bixbyite Y₂O₃(111)", "note": "O* + CF₄ → O–CF₃* + F*. C goes to a bridging O of the same Y atom. The ligand lands beside the reacting atom. No path was found."}, {"member": "bare monoclinic HfO₂(-111)", "note": "O* + CF₄ → O–CF₃* + F*. C goes to a bridging O of the same Hf atom.", "r²SCAN+rVV10": 1.57, "HSE06-D3(BJ)": 1.98, "rev-vdW-DF2": 1.58, "RPBE": 2.26, "ωB97M-V": 1.85}, {"member": "bare monoclinic ZrO₂(-111)", "note": "O* + CF₄ → O–CF₃* + F*. C goes to a bridging O of the same Zr atom.", "r²SCAN+rVV10": 1.69, "HSE06-D3(BJ)": 2.06, "rev-vdW-DF2": 1.66, "RPBE": 2.33, "ωB97M-V": 1.94}, {"member": "bare rutile SnO₂(110)", "note": "O* + CF₄ → O–CF₃* + F*. C goes to a bridging O that isn't bonded to that Sn atom. Its own record lists a doubt.", "r²SCAN+rVV10": 1.36, "HSE06-D3(BJ)": 1.78, "rev-vdW-DF2": 1.51, "RPBE": 2.15, "ωB97M-V": 1.5}, {"member": "bare wurtzite ZnO(10-10)", "note": "O* + CF₄ → O–CF₃* + F*. C goes to a bridging O of the same Zn atom.", "r²SCAN+rVV10": 1.82, "HSE06-D3(BJ)": 2.3, "rev-vdW-DF2": 1.83, "RPBE": 2.5, "ωB97M-V": 2.15}, {"member": "bare α-Al₂O₃(0001)", "note": "O* + CF₄ → O–CF₃* + F*. C goes to a bridging O of the same Al atom. Other bonds have also changed by the path's end. Its own record lists a doubt.", "r²SCAN+rVV10": 1.23, "HSE06-D3(BJ)": 1.56, "rev-vdW-DF2": 1.3, "RPBE": 1.86}, {"member": "bare α-MoO₃(010)", "note": "O* + CF₄ → O–CF₃* + F*. C goes to a terminal O of the same Mo atom. HSE06-D3(BJ) is less sure here. Its own record lists a doubt.", "r²SCAN+rVV10": 2.85, "HSE06-D3(BJ)": 3.46, "rev-vdW-DF2": 2.84, "RPBE": 3.64, "ωB97M-V": 3.3}], "agreement": {"margin": 0.03, "all methods but RPBE": {"on_each_member's_sign": {"agree": 11, "disagree": 0}, "on_each_pair's_order": {"agree": 51, "disagree": 1, "too_close_to_tell": 3}}, "all methods": {"on_each_member's_sign": {"agree": 11, "disagree": 0}, "on_each_pair's_order": {"agree": 50, "disagree": 3, "too_close_to_tell": 2}}, "HSE06-D3(BJ) against r²SCAN+rVV10": {"on_each_member's_sign": {"agree": 11, "disagree": 0}, "on_each_pair's_order": {"agree": 52, "disagree": 0, "too_close_to_tell": 3}, "mean_difference": 0.423, "mean_absolute_difference_as_percent_of_the_mean_size": 23.7, "mean_absolute_difference_in_changes_between_members_as_percent_of_their_mean_size": 10.8}, "rev-vdW-DF2 against r²SCAN+rVV10": {"on_each_member's_sign": {"agree": 11, "disagree": 0}, "on_each_pair's_order": {"agree": 54, "disagree": 0, "too_close_to_tell": 1}, "mean_difference": 0.0173, "mean_absolute_difference_as_percent_of_the_mean_size": 2.2, "mean_absolute_difference_in_changes_between_members_as_percent_of_their_mean_size": 9.0}, "ωB97M-V against r²SCAN+rVV10": {"on_each_member's_sign": {"agree": 10, "disagree": 0}, "on_each_pair's_order": {"agree": 43, "disagree": 0, "too_close_to_tell": 2}, "mean_difference": 0.293, "mean_absolute_difference_as_percent_of_the_mean_size": 15.9, "mean_absolute_difference_in_changes_between_members_as_percent_of_their_mean_size": 13.5}, "RPBE against r²SCAN+rVV10": {"on_each_member's_sign": {"agree": 11, "disagree": 0}, "on_each_pair's_order": {"agree": 52, "disagree": 2, "too_close_to_tell": 1}, "mean_difference": 0.666, "mean_absolute_difference_as_percent_of_the_mean_size": 37.3, "mean_absolute_difference_in_changes_between_members_as_percent_of_their_mean_size": 18.6}}}, {"quantity": "the adsorption energy, in eV", "methods_and_checks": ["A model of a step in thermal atomic layer etching. Materials and reagents are varied systematically, so this pair needn't be a known or workable etch. A star marks what is bound to the surface. Each gas is the one written molecule, though some would condense or form dimers, as those of Al and Ga do strongly. Plane-wave PAW DFT on slabs in the DFT code, with no zero-point terms. A learned potential proposed the structures, r²SCAN+rVV10 converged them, and any other method is a single point on those. This sort of step hasn't been checked against measurements on surfaces. RPBE has no dispersion term, so can put a state that dispersion binds, as it does a large adsorbed molecule, far too high. The methods' agreement is therefore also counted without it. A search with twice the effort and another seed led DFT to a highest saddle or a product over 0.1 eV lower in 8 of 28 repeated cases (by up to 1.19 eV), and to another sort of outcome in 3. On bare oxides alone, it found a lower one in 4 of 7. Products in which the halogen has also taken the site of one of the surface's O weren't sought, so the series leave out the few that turned up. "], "members": [{"member": "amorphous SiO₂ with 1.4 free OH per nm²", "note": "O* + CF₄ → O–CF₃* + F*. The reacting Si is in a strained three-membered ring, so it's probably more reactive than most of a silica surface. It's on the prepared surface, which can rebuild to a lower form. Its own record lists a doubt.", "r²SCAN+rVV10": -0.33, "HSE06-D3(BJ)": -0.21, "rev-vdW-DF2": -0.21, "RPBE": 0.28, "ωB97M-V": -0.31}, {"member": "bare MgO(100)", "note": "O* + CF₄ → O–CF₃* + F*.", "r²SCAN+rVV10": -0.27, "HSE06-D3(BJ)": -0.23, "rev-vdW-DF2": -0.16, "RPBE": 0.17, "ωB97M-V": -0.26}, {"member": "bare amorphous Al₂O₃", "note": "O* + CF₄ → O–CF₃* + F*. Its own record lists a doubt.", "r²SCAN+rVV10": -0.33, "HSE06-D3(BJ)": -0.21, "rev-vdW-DF2": -0.21, "RPBE": 0.1, "ωB97M-V": -0.29}, {"member": "bare amorphous HfO₂", "note": "O* + CF₄ → O–CF₃* + F*. Its own record lists a doubt.", "r²SCAN+rVV10": -0.5, "HSE06-D3(BJ)": -0.34, "rev-vdW-DF2": -0.3, "RPBE": 0.27, "ωB97M-V": -0.48}, {"member": "bare anatase TiO₂(101)", "note": "O* + CF₄ → O–CF₃* + F*.", "r²SCAN+rVV10": -0.32, "HSE06-D3(BJ)": -0.22, "rev-vdW-DF2": -0.19, "RPBE": 0.18, "ωB97M-V": -0.3}, {"member": "bare bixbyite In₂O₃(111)", "note": "O* + CF₄ → O–CF₃* + F*. The ligand lands beside the reacting atom.", "r²SCAN+rVV10": -0.36, "HSE06-D3(BJ)": -0.24, "rev-vdW-DF2": -0.21, "RPBE": 0.2, "ωB97M-V": -0.34}, {"member": "bare bixbyite Y₂O₃(111)", "note": "O* + CF₄ → O–CF₃* + F*. The ligand lands beside the reacting atom.", "r²SCAN+rVV10": -0.42, "HSE06-D3(BJ)": -0.31, "rev-vdW-DF2": -0.28, "RPBE": 0.18, "ωB97M-V": -0.4}, {"member": "bare monoclinic HfO₂(-111)", "note": "O* + CF₄ → O–CF₃* + F*.", "r²SCAN+rVV10": -0.43, "HSE06-D3(BJ)": -0.28, "rev-vdW-DF2": -0.25, "RPBE": 0.28, "ωB97M-V": -0.42}, {"member": "bare monoclinic ZrO₂(-111)", "note": "O* + CF₄ → O–CF₃* + F*.", "r²SCAN+rVV10": -0.42, "HSE06-D3(BJ)": -0.29, "rev-vdW-DF2": -0.26, "RPBE": 0.27, "ωB97M-V": -0.41}, {"member": "bare rutile SnO₂(110)", "note": "O* + CF₄ → O–CF₃* + F*. Its own record lists a doubt.", "r²SCAN+rVV10": -0.47, "HSE06-D3(BJ)": -0.32, "rev-vdW-DF2": -0.28, "RPBE": 0.23, "ωB97M-V": -0.48}, {"member": "bare wurtzite ZnO(10-10)", "note": "O* + CF₄ → O–CF₃* + F*.", "r²SCAN+rVV10": -0.34, "HSE06-D3(BJ)": -0.23, "rev-vdW-DF2": -0.2, "RPBE": 0.18, "ωB97M-V": -0.31}, {"member": "bare α-Al₂O₃(0001)", "note": "O* + CF₄ → O–CF₃* + F*. Its own record lists a doubt.", "r²SCAN+rVV10": -0.45, "HSE06-D3(BJ)": -0.34, "rev-vdW-DF2": -0.31, "RPBE": 0.12}, {"member": "bare α-MoO₃(010)", "note": "O* + CF₄ → O–CF₃* + F*. HSE06-D3(BJ) is less sure here. Its own record lists a doubt.", "r²SCAN+rVV10": -0.23, "HSE06-D3(BJ)": -0.11, "rev-vdW-DF2": -0.11, "RPBE": 0.29, "ωB97M-V": -0.21}], "agreement": {"margin": 0.03, "all methods but RPBE": {"on_each_member's_sign": {"agree": 13, "disagree": 0}, "on_each_pair's_order": {"agree": 50, "disagree": 0, "too_close_to_tell": 28}}, "all methods": {"on_each_member's_sign": {"agree": 0, "disagree": 13}, "on_each_pair's_order": {"agree": 15, "disagree": 25, "too_close_to_tell": 38}}, "HSE06-D3(BJ) against r²SCAN+rVV10": {"on_each_member's_sign": {"agree": 13, "disagree": 0}, "on_each_pair's_order": {"agree": 51, "disagree": 0, "too_close_to_tell": 27}, "mean_difference": 0.118, "mean_absolute_difference_as_percent_of_the_mean_size": 31.6, "mean_absolute_difference_in_changes_between_members_as_percent_of_their_mean_size": 32.7}, "rev-vdW-DF2 against r²SCAN+rVV10": {"on_each_member's_sign": {"agree": 13, "disagree": 0}, "on_each_pair's_order": {"agree": 54, "disagree": 0, "too_close_to_tell": 24}, "mean_difference": 0.146, "mean_absolute_difference_as_percent_of_the_mean_size": 39.0, "mean_absolute_difference_in_changes_between_members_as_percent_of_their_mean_size": 34.9}, "ωB97M-V against r²SCAN+rVV10": {"on_each_member's_sign": {"agree": 12, "disagree": 0}, "on_each_pair's_order": {"agree": 52, "disagree": 0, "too_close_to_tell": 14}, "mean_difference": 0.0175, "mean_absolute_difference_as_percent_of_the_mean_size": 5.2, "mean_absolute_difference_in_changes_between_members_as_percent_of_their_mean_size": 13.5}, "RPBE against r²SCAN+rVV10": {"on_each_member's_sign": {"agree": 0, "disagree": 13}, "on_each_pair's_order": {"agree": 18, "disagree": 24, "too_close_to_tell": 36}, "mean_difference": 0.586, "mean_absolute_difference_as_percent_of_the_mean_size": 156.5, "mean_absolute_difference_in_changes_between_members_as_percent_of_their_mean_size": 133.0}}}, {"quantity": "the reaction energy, in eV"}]}